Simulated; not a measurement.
{"material": "P4₁2₁2 SiO₂(001) on Fm-3m SrSe(100)", "family": "junctions of semiconductors and insulators", "design": {"substrate": "SrSe", "film": "SiO2 P4_12_12", "fit": 1}, "method": "One abrupt interface between two stoichiometric slabs in vacuum, at 0 K, with the film strained to the substrate. Indices are on the axes of each space group's standard setting. Each crystal was relaxed beforehand in r²SCAN+rVV10 in VASP. The learned potential PET-MAD ranked its faces and endings, and with D3 chose the arrangement, and but for magnetic metals and some other magnets set the film's thinning and inner displacements and each slab's far face, which DFT holds as they are. r²SCAN+rVV10 in our DFT code (PAW, 480 eV, dipole correction) relaxed up to 6 Å on each side of the interface, and the same atoms of each slab alone, for up to three pairs of endings. The values are those of the pair with the highest work of separation less the cost of its two cuts, which is the potential's less what the bare slabs gain in DFT. That pair's bare film is then compared, by its shape, with a table, made once beforehand, of the substrates that this library's calculations relaxed for the same cut of its face. Here the most like of them lies clearly above the lowest in a cell that tiles this one, of those with no more paired anions. So the film is also started from that lowest slab, strained to fit, and relaxed and run in the same way as the search's. It ends 0.98 J/m² lower, so the work of separation, the film's bare levels and the dipole are that film's. The field that carries the film's band edges to the interface in the joined cell is still fitted with the search's own film. Band edges are those of the unstrained bulk crystals in HSE06, plus any spin–orbit shift, lined up by the atoms' potentials in each slab's middle, and followed to the interface along any field there. The spin–orbit shifts of SrSe are from r²SCAN in VASP.", "check_against_measurements": {"summary": "The valence offsets were compared with published measurements on 103 pairs, whatever face was measured, and the conduction offsets on 40, many of them derived from measured gaps. They were 0.91 and 0.93 eV off (root mean square). Half of the valence offsets were within 0.38 eV, but 19 missed by over 1 eV, and the worst by 3.9 eV. Sorted afterwards, those with a face that is said to be made neutral by a partly filled plane, or with a warning of a field, did no better than predicting no change, and those with a gap of over 6 eV were about 1.2 eV off. The work and the dipole are unchecked. About a fifth of the library was added after this comparison: most of its magnets, ordered alloys and semimetals, every crystal of over 24 atoms, and those with Pr, Nd or a noble gas.", "properties": {"valence offset": {"bar": "missed, with a mean error in a change of 0.92 eV, against a bar of 0.35 and 1.76 for predicting no change", "least_change_taken_as_resolved": "0.95 eV"}, "conduction offset": {"bar": "missed, with a mean error in a change of 0.70 eV, against a bar of 0.35 and 1.42 for predicting no change", "least_change_taken_as_resolved": "0.95 eV"}}}, "known_limit": "Our DFT code often warns that a k-mesh, which is shifted off Γ, lacks the crystal's symmetry. For 107 bulk crystals with that warning, the HSE06 gaps were within 0.1 eV of VASP's. Its effect on the slabs is untested.", "warnings": ["Nothing tests how far the two crystals would react in time, or whether this interface could be grown. Other faces, endings or oxygen contents can give very different values."], "caution": "Some of these results are doubtful; see the notes after them.", "substrate": {"formula": "SrSe", "space_group": "Fm-3m", "lattice_lengths_A": [6.251, 6.251, 6.251], "face": "(100)", "cells_in_the_ending": 1, "outer_planes_before_relaxing": "SrSe, SrSe at 3.1 Å", "on_the_relaxed_bare_face": "each element's outermost atom lies at a depth of 0.0 Å for Se and 0.1 Å for Sr", "hse06_gap_eV": 2.94, "r2scan_rvv10_gap_without_spin_orbit_coupling_eV": 2.6, "spin_orbit_coupling_included": true, "bare_ionisation_energy_eV": 4.91, "bare_electron_affinity_eV": 1.97}, "film": {"formula": "SiO2", "space_group": "P4_12_12", "lattice_lengths_A": [4.954, 4.954, 6.855], "face": "(001)", "cells_in_the_ending": 1, "outer_planes_before_relaxing": "O, Si at 1.3 Å, O at 1.7 Å, O at 2.5 Å", "on_the_relaxed_bare_face": "each element's outermost atom lies at a depth of 0.0 Å for O and 1.2 Å for Si", "note": "The lattice lengths are the unstrained crystal's, and the bare levels the strained film's.", "hse06_gap_eV": 7.56, "r2scan_rvv10_gap_without_spin_orbit_coupling_eV": 6.27, "spin_orbit_coupling_included": false, "bare_ionisation_energy_eV": 9.42, "bare_electron_affinity_eV": 1.86}, "fit": "4 cells of SiO₂(001) on 5 of SrSe(100), with [010] along [01-3], in 97.7 Å² and 192 atoms; the film is strained by −0.2% and −0.2% in the plane and −0.1% along its normal", "values": {"valence_offset_eV": null, "conduction_offset_eV": null, "work_of_separation_J_per_m2": 0.35, "shortest_distance_across_A": 2.24, "interface_dipole_eV": null, "alignment": null}, "standard_errors": {}, "definitions": {"valence_offset_eV": "The film's valence edge less the substrate's.", "conduction_offset_eV": "The film's conduction edge less the substrate's.", "work_of_separation_J_per_m2": "The energy to part the interface into two relaxed slabs, with the film still strained.", "shortest_distance_across_A": "The shortest distance between an atom of the substrate and one of the film.", "interface_dipole_eV": "How far joining raises the film's levels against the substrate's, from where a common vacuum level puts them."}, "search": ["the learned potential PET-MAD, with D3's dispersion, relaxed 32 placings of 2 pairs of endings, and has a work of separation of 1.32 J/m² for this one, against its own bare slabs", "SrSe ends, before relaxing and in one cell of its face, in SrSe, SrSe at 3.1 Å", "SiO₂ ends, before relaxing and in one cell of its face, in O, Si at 1.3 Å, O at 1.7 Å, O at 2.5 Å", "SiO₂ is chiral, and the search may have laid it in either hand"], "other_endings": null, "bonding": "shortest distance across 2.24 Å (Si–Se, the film's atom first); contacts within 1.17 times their covalent radii and 0.7 Å of both atoms' shortest: Si–Se 2.0 per nm² at 2.24–2.25 Å, O–Sr 5.1 per nm² at 2.36–2.86 Å", "structure": {"cell_A": [[4.42, 8.84, 0.0], [-8.84, 4.42, 0.0], [0.0, 0.0, 50.4]], "symbols": "Sr Se Sr Se Sr Se Sr Se Sr Se Sr Se Sr Se Sr Se Sr Se Sr Se Sr Se Sr Se Sr Se Sr Se Sr Se Sr Se Sr Se Sr Se Sr Se Sr Se Sr Se Sr Se Sr Se Sr Se Sr Se Sr Se Sr Se Sr Se Sr Se Sr Se O Si O O Si O O Si O O Si O O Si O O Si O O Si O O Si O O Si O O Si O O Si O O Si O O Si O O Si O O Si O O Si O O Si O O Si O O Si O O Si O O Si O O Si O O Si O O Si O O Si O O Si O O Si O O Si O O Si O O Si O O Si O O Si O O Si O O Si O O Si O O Si O O Si O O Si O O Si O O Si O O Si O O Si O O Si O O Si O", "substrate_atoms": 60, "positions_from_the_learned_potential_A": [[-2.21, 6.63, 7.07], [-4.42, 4.42, 6.99], [-4.42, 4.43, 10.11], [-2.21, 6.63, 10.13], [-2.21, 6.63, 13.24], [-4.42, 4.42, 13.24], [-4.42, 4.42, 16.37], [-2.21, 6.63, 16.37], [-2.26, 6.66, 19.5], [-4.45, 4.45, 19.6], [-4.42, 3.89, 22.82], [-2.4, 6.32, 23.36], [-2.21, 11.05, 7.07], [-4.42, 8.84, 6.99], [-4.42, 8.85, 10.11], [-2.21, 11.05, 10.13], [-2.21, 11.05, 13.24], [-4.42, 8.84, 13.24], [-4.42, 8.84, 16.37], [-2.21, 11.05, 16.37], [-2.24, 10.98, 19.43], [-4.44, 8.78, 19.39], [-4.46, 9.98, 24.25], [-2.42, 10.87, 22.31], [-6.63, 6.63, 7.07], [0.0, 0.0, 6.99], [-8.84, 4.43, 10.11], [-6.63, 6.63, 10.13], [-6.63, 6.63, 13.24], [0.0, 0.0, 13.24], [0.0, 0.0, 16.37], [-6.63, 6.63, 16.37], [-6.61, 6.68, 19.44], [-8.79, 4.46, 19.4], [-4.43, 13.22, 22.5], [-6.42, 7.01, 23.41], [2.21, 6.63, 7.07], [0.0, 4.42, 6.99], [0.0, 4.43, 10.11], [2.21, 6.63, 10.13], [2.21, 6.63, 13.24], [0.0, 4.42, 13.24], [0.0, 4.42, 16.37], [2.21, 6.63, 16.37], [2.26, 6.61, 19.57], [0.0, 4.46, 19.54], [0.04, 4.49, 22.78], [2.08, 6.71, 22.64], [-2.21, 2.21, 7.07], [0.0, 8.84, 6.99], [0.0, 8.85, 10.11], [-2.21, 2.21, 10.13], [-2.21, 2.21, 13.24], [0.0, 8.84, 13.24], [0.0, 8.84, 16.37], [-2.21, 2.21, 16.37], [-2.2, 2.22, 19.47], [-0.0, 8.8, 19.53], [0.09, 9.04, 22.8], [-1.91, 2.24, 22.41], [-0.48, 8.09, 43.41], [0.37, 7.26, 42.49], [-1.9, 1.26, 42.2], [1.43, 7.84, 41.41], [1.86, 9.32, 40.95], [0.57, 10.18, 40.48], [2.84, 9.21, 39.68], [-0.12, 10.92, 39.22], [-1.44, 7.77, 38.78], [-0.23, 9.93, 37.95], [-0.73, 8.46, 37.51], [0.55, 7.59, 37.06], [-1.72, 8.57, 36.24], [1.24, 6.86, 35.8], [-1.85, 1.16, 35.35], [1.35, 7.85, 34.53], [1.84, 9.32, 34.08], [0.57, 10.19, 33.64], [2.83, 9.2, 32.82], [-0.12, 10.92, 32.37], [-1.45, 7.78, 31.93], [-0.23, 9.93, 31.1], [-0.73, 8.46, 30.66], [0.42, 7.45, 30.1], [-1.76, 8.58, 29.4], [1.23, 6.87, 28.82], [-1.85, 1.17, 28.72], [1.25, 8.04, 27.69], [1.85, 9.51, 27.37], [0.75, 10.63, 26.96], [2.91, 9.37, 26.17], [-4.38, 2.65, 25.79], [-0.0, 10.77, 24.4], [-2.69, 3.67, 43.41], [-1.84, 2.84, 42.49], [0.31, 5.68, 42.2], [-0.78, 3.42, 41.41], [-0.35, 4.9, 40.95], [-1.64, 5.76, 40.48], [0.63, 4.79, 39.68], [-2.33, 6.5, 39.22], [-3.65, 3.35, 38.78], [-2.44, 5.51, 37.95], [-2.94, 4.04, 37.51], [-1.66, 3.17, 37.06], [-3.93, 4.15, 36.24], [-0.97, 2.44, 35.8], [0.36, 5.58, 35.35], [-0.86, 3.43, 34.53], [-0.37, 4.9, 34.08], [-1.64, 5.77, 33.64], [0.62, 4.78, 32.82], [-2.33, 6.5, 32.37], [-3.66, 3.36, 31.93], [-2.44, 5.51, 31.1], [-2.94, 4.04, 30.66], [-1.59, 3.23, 30.28], [-3.88, 4.14, 29.37], [-0.94, 2.45, 29.03], [0.57, 5.6, 28.02], [-0.85, 3.4, 27.73], [-0.25, 4.68, 26.97], [-1.47, 5.51, 26.32], [0.57, 4.11, 25.64], [-2.83, 5.55, 25.45], [-3.64, 4.14, 25.49], [-4.9, 10.3, 43.41], [-4.05, 9.47, 42.49], [-6.32, 3.47, 42.2], [-2.99, 10.05, 41.41], [-2.56, 11.53, 40.95], [-3.85, 12.39, 40.48], [-1.58, 11.42, 39.68], [4.3, 8.71, 39.22], [-5.86, 9.98, 38.78], [-4.65, 12.14, 37.95], [-5.15, 10.67, 37.51], [-3.87, 9.8, 37.06], [2.7, 6.36, 36.24], [-3.18, 9.07, 35.8], [-6.27, 3.37, 35.35], [-3.07, 10.06, 34.53], [-2.58, 11.53, 34.08], [-3.86, 12.4, 33.64], [-1.59, 11.41, 32.82], [4.3, 8.71, 32.37], [-5.87, 9.99, 31.93], [-4.65, 12.14, 31.1], [-5.15, 10.67, 30.66], [-3.89, 9.8, 30.15], [2.67, 6.4, 29.38], [-3.2, 9.06, 28.91], [-6.26, 3.25, 28.88], [-3.02, 10.06, 27.62], [-2.54, 11.61, 27.5], [-3.86, 12.51, 27.29], [-5.9, 2.97, 26.3], [-8.81, 4.48, 25.97], [-4.25, 12.37, 24.71], [-7.11, 5.88, 43.41], [-6.26, 5.05, 42.49], [-4.11, 7.89, 42.2], [-5.2, 5.63, 41.41], [-4.77, 7.11, 40.95], [-6.06, 7.97, 40.48], [-3.79, 7.0, 39.68], [2.09, 4.29, 39.22], [-8.07, 5.56, 38.78], [-6.86, 7.72, 37.95], [-7.36, 6.25, 37.51], [-6.08, 5.38, 37.06], [0.49, 1.94, 36.24], [-5.39, 4.65, 35.8], [-4.06, 7.79, 35.35], [-5.28, 5.64, 34.53], [-4.79, 7.11, 34.08], [-6.07, 7.98, 33.64], [-3.8, 6.99, 32.82], [2.09, 4.29, 32.37], [-8.08, 5.57, 31.93], [-6.86, 7.72, 31.1], [-7.36, 6.25, 30.66], [-6.02, 5.4, 30.34], [0.55, 1.95, 29.36], [-5.4, 4.59, 29.11], [-4.16, 7.84, 28.43], [-5.38, 5.55, 27.81], [-4.82, 6.95, 27.27], [-6.05, 7.72, 26.53], [-3.73, 6.73, 26.1], [-7.23, 7.24, 25.5], [-7.94, 5.87, 25.92]], "relaxed_positions_A": [[-2.21, 6.63, 7.07], [-4.42, 4.42, 6.99], [-4.42, 4.43, 10.11], [-2.21, 6.63, 10.13], [-2.21, 6.63, 13.24], [-4.42, 4.42, 13.24], [-4.42, 4.42, 16.37], [-2.21, 6.63, 16.37], [-2.25, 6.67, 19.45], [-4.44, 4.45, 19.63], [-4.41, 3.92, 22.82], [-2.37, 6.3, 23.42], [-2.21, 11.05, 7.07], [-4.42, 8.84, 6.99], [-4.42, 8.85, 10.11], [-2.21, 11.05, 10.13], [-2.21, 11.05, 13.24], [-4.42, 8.84, 13.24], [-4.42, 8.84, 16.37], [-2.21, 11.05, 16.37], [-2.24, 10.99, 19.42], [-4.44, 8.78, 19.42], [-4.49, 9.98, 24.18], [-2.39, 10.91, 22.34], [-6.63, 6.63, 7.07], [0.0, 0.0, 6.99], [-8.84, 4.43, 10.11], [-6.63, 6.63, 10.13], [-6.63, 6.63, 13.24], [0.0, 0.0, 13.24], [0.0, 0.0, 16.37], [-6.63, 6.63, 16.37], [-6.6, 6.67, 19.4], [-8.79, 4.46, 19.42], [-4.41, 13.23, 22.49], [-6.4, 7.06, 23.48], [2.21, 6.63, 7.07], [0.0, 4.42, 6.99], [0.0, 4.43, 10.11], [2.21, 6.63, 10.13], [2.21, 6.63, 13.24], [0.0, 4.42, 13.24], [0.0, 4.42, 16.37], [2.21, 6.63, 16.37], [2.26, 6.62, 19.54], [0.01, 4.46, 19.55], [0.06, 4.49, 22.69], [2.07, 6.75, 22.63], [-2.21, 2.21, 7.07], [0.0, 8.84, 6.99], [0.0, 8.85, 10.11], [-2.21, 2.21, 10.13], [-2.21, 2.21, 13.24], [0.0, 8.84, 13.24], [0.0, 8.84, 16.37], [-2.21, 2.21, 16.37], [-2.2, 2.22, 19.47], [-0.0, 8.81, 19.55], [0.09, 9.06, 22.79], [-1.91, 2.24, 22.44], [-0.48, 8.08, 43.44], [0.38, 7.25, 42.52], [-1.9, 1.25, 42.22], [1.43, 7.82, 41.44], [1.86, 9.31, 40.97], [0.57, 10.16, 40.5], [2.85, 9.19, 39.71], [-0.11, 10.9, 39.24], [-1.44, 7.76, 38.81], [-0.23, 9.91, 37.97], [-0.72, 8.45, 37.53], [0.55, 7.57, 37.08], [-1.71, 8.56, 36.26], [1.24, 6.84, 35.82], [-1.85, 1.15, 35.37], [1.35, 7.83, 34.55], [1.84, 9.3, 34.11], [0.57, 10.18, 33.66], [2.83, 9.19, 32.84], [-0.12, 10.9, 32.39], [-1.45, 7.76, 31.95], [-0.23, 9.91, 31.13], [-0.72, 8.45, 30.68], [0.44, 7.45, 30.15], [-1.76, 8.55, 29.43], [1.23, 6.86, 28.84], [-1.86, 1.15, 28.75], [1.25, 8.03, 27.72], [1.84, 9.5, 27.38], [0.73, 10.6, 26.99], [2.91, 9.36, 26.2], [-4.37, 2.64, 25.8], [0.02, 10.78, 24.4], [-2.69, 3.66, 43.44], [-1.83, 2.83, 42.52], [0.31, 5.67, 42.22], [-0.78, 3.4, 41.44], [-0.35, 4.89, 40.97], [-1.64, 5.74, 40.5], [0.64, 4.77, 39.71], [-2.32, 6.48, 39.24], [-3.65, 3.34, 38.81], [-2.44, 5.49, 37.97], [-2.93, 4.03, 37.53], [-1.66, 3.15, 37.08], [-3.92, 4.14, 36.26], [-0.97, 2.42, 35.82], [0.36, 5.57, 35.37], [-0.86, 3.41, 34.55], [-0.37, 4.88, 34.11], [-1.64, 5.76, 33.66], [0.62, 4.77, 32.84], [-2.33, 6.48, 32.39], [-3.66, 3.34, 31.95], [-2.44, 5.49, 31.13], [-2.93, 4.03, 30.68], [-1.59, 3.2, 30.33], [-3.88, 4.12, 29.4], [-0.95, 2.44, 29.06], [0.55, 5.58, 28.09], [-0.88, 3.4, 27.77], [-0.28, 4.69, 27.02], [-1.5, 5.54, 26.42], [0.55, 4.12, 25.71], [-2.83, 5.56, 25.49], [-3.64, 4.14, 25.56], [-4.9, 10.29, 43.44], [-4.04, 9.46, 42.52], [-6.32, 3.46, 42.22], [-2.99, 10.03, 41.44], [-2.56, 11.52, 40.97], [-3.85, 12.37, 40.5], [-1.57, 11.4, 39.71], [4.31, 8.69, 39.24], [-5.86, 9.97, 38.81], [-4.65, 12.12, 37.97], [-5.14, 10.66, 37.53], [-3.87, 9.78, 37.08], [2.71, 6.35, 36.26], [-3.18, 9.05, 35.82], [-6.27, 3.36, 35.37], [-3.07, 10.04, 34.55], [-2.58, 11.51, 34.11], [-3.85, 12.39, 33.66], [-1.59, 11.4, 32.84], [4.3, 8.69, 32.39], [-5.87, 9.97, 31.95], [-4.65, 12.12, 31.13], [-5.14, 10.66, 30.68], [-3.89, 9.79, 30.19], [2.67, 6.39, 29.41], [-3.2, 9.05, 28.93], [-6.27, 3.24, 28.9], [-3.02, 10.05, 27.66], [-2.54, 11.61, 27.51], [-3.86, 12.5, 27.3], [-5.9, 2.96, 26.32], [-8.8, 4.48, 25.98], [-4.25, 12.38, 24.72], [-7.11, 5.87, 43.44], [-6.25, 5.04, 42.52], [-4.11, 7.88, 42.22], [-5.2, 5.61, 41.44], [-4.77, 7.1, 40.97], [-6.06, 7.95, 40.5], [-3.78, 6.98, 39.71], [2.1, 4.27, 39.24], [-8.07, 5.55, 38.81], [-6.86, 7.7, 37.97], [-7.35, 6.24, 37.53], [-6.08, 5.36, 37.08], [0.5, 1.93, 36.26], [-5.39, 4.63, 35.82], [-4.06, 7.78, 35.37], [-5.28, 5.62, 34.55], [-4.79, 7.09, 34.11], [-6.06, 7.97, 33.66], [-3.8, 6.98, 32.84], [2.09, 4.27, 32.39], [-8.08, 5.55, 31.95], [-6.86, 7.7, 31.13], [-7.35, 6.24, 30.68], [-6.02, 5.38, 30.38], [0.55, 1.93, 29.39], [-5.4, 4.57, 29.13], [-4.17, 7.83, 28.47], [-5.38, 5.54, 27.84], [-4.84, 6.95, 27.29], [-6.09, 7.72, 26.62], [-3.75, 6.73, 26.13], [-7.25, 7.26, 25.54], [-7.95, 5.88, 25.97]], "largest_force_eV_per_A": 0.062}, "notes_on_the_results": {"warnings": ["The joined cell has rearranged, moving an atom of Sr in SrSe by 1.9 Å and an atom of O in SiO₂ by 2.7 Å, and another search could end elsewhere.", "Alone, the slab of SiO₂ has rearranged, moving an atom of O by 2.6 Å. Its bare levels are that slab's, and the work is measured against it.", "The joined cell is the search's own, and wasn't started again from the lower bare film, so it may not be the lowest. A lower one would have a higher work, and could have another line-up and dipole.", "The comparison with measurements had each search's own bare slabs and joined cell, so it doesn't test a work that is found this way."], "why_null": "Values of valence_offset_eV, conduction_offset_eV, interface_dipole_eV, alignment and other_endings that aren't known to be sound are left out."}, "run_times": ["structure search with the learned potential PET-MAD and D3 (192 atoms): 523 s on 16 vCPUs (AMD EPYC).", "r²SCAN+rVV10 potentials and edges of a bulk crystal in our DFT code, 2 runs (2 to 12 atoms): 4 to 7 s each on 16 vCPUs (AMD EPYC, Intel Xeon).", "HSE06 band edges of a bulk crystal in our DFT code, 2 runs (2 to 12 atoms): 6 to 8 s each on 16 vCPUs (AMD EPYC).", "r²SCAN+rVV10 relaxation of a slab in our DFT code, 5 runs (60 to 192 atoms): 63 to 1,522 s each on 16 vCPUs (Intel Xeon).", "r²SCAN+rVV10 single point of a slab in our DFT code, 5 runs (60 to 192 atoms): 34 to 217 s each on 16 vCPUs (Intel Xeon).", "r²SCAN+rVV10 relaxation of the film that starts from the table's slab in our DFT code (132 atoms): 163 s on 16 vCPUs (Intel Xeon).", "r²SCAN+rVV10 single point of the film that starts from the table's slab in our DFT code (132 atoms): 28 s on 16 vCPUs (Intel Xeon).", "HSE06 band edges of SrSe, at listed points and over the zone, in our DFT code (2 atoms): 7 s on 16 vCPUs (AMD EPYC).", "HSE06 band edges of SiO₂, at listed points and over the zone, in our DFT code (12 atoms): 13 s on 16 vCPUs (AMD EPYC)."]}